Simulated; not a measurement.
{"reaction": "NbH3Cp2 + Al(CH3)3 → NbH3(CH3)Cp + Al(CH3)2Cp", "what": "Exchange of ligands in the gas: Cp on Nb changes places with CH3 on the Al of Al(CH3)3.", "abbreviations": {"Cp": "cyclopentadienyl, C5H5"}, "about": "One reaction of two uncharged molecules in the gas. The first is a precursor for atomic layer or chemical vapour deposition, a fragment of one or the product of its earlier exchanges, and the other a co-reactant, etchant, by-product or radical that it may meet. Such reactions run where doses overlap, and are only analogues of those on a surface. The reaction was listed by rule, so the same pair may react faster in another way, and its molecules may never have been made. Each is taken as a monomer, though some, such as BH3 and many of Al's, dimerise. Formulas show which atoms are joined, and no multiple bonds.", "method": {"program": "PySCF 2.15.1, in Gaussian basis sets with density fitting. Elements beyond Kr have scalar-relativistic core potentials, and lighter ones no relativity.", "search": "The learned potential OrbMol-v2 searched each molecule's shapes, conformers and spins. It sought the path from random guesses with the bonds half made, and by drawing the free molecules together, and followed each saddle down on both sides. Isomers of one complex are taken to interconvert freely.", "structures": "The lowest few forms of each molecule and the lowest path's saddles were relaxed in ωB97X-D3(BJ), in def2-TZVP with def2-SVP on C and H. So were that path's intermediates, and the reactants' complex and the deepest one where the potential binds them by over 34 kJ/mol, in one whole spin. That functional also gave the harmonic vibrations (by finite differences), the dipoles, the Mayer bond orders and the Hirshfeld charges, whose free atoms are spherical, spin-restricted Hartree–Fock ones.", "energies": "Single points on those structures in def2-TZVPD, with no counterpoise correction. ωB97M-V is the main method, and each molecule has the spin that is lowest in it. Open shells are unrestricted, and so is a singlet saddle, pair's complex or molecule with a partly filled d shell, where ωB97X-D3(BJ) finds that lower. Those states were tested for stability only in that functional, from which the others start. The d⁰ molecules of Cr, Ru and Os were tested too, unless a doubt says otherwise, but are taken as open shells only where all four functionals prefer that by 8 kJ/mol or more, since exact exchange favours it. Other singlet molecules are restricted and untested. r²SCAN has no exact exchange, and usually puts barriers too low. Spin–orbit coupling is left out, but for the levels of free O, OH and halogen atoms, which are from separate first-order PBE0 runs in our DFT code.", "thermal_terms": "Ideal gases at 1 bar, of rigid rotors with unscaled harmonic vibrations, each in one conformer. The entropy of modes under about 100 cm⁻¹ is damped by Grimme's formula. All the methods share these terms.", "rates": "Transition-state theory from the free reactants over each saddle, with Eckart's tunnelling. That is in series with their meeting, as hard spheres 5 Å across, and with the products' parting, by detailed balance with such a meeting (or for a single product, with its falling apart at kT/h). They're forward rates, in the limit of high pressure, with any complex in a steady state. An error of 10 kJ/mol changes one eightfold at 300 °C. The shared entropies' error can be tenfold too, and isn't in the spread."}, "known_errors": ["Against measurements on small molecules, ωB97M-V missed three of our five marks. Its reaction enthalpies are off by 7 kJ/mol on average (8%) in 27 cases with no transition metal, which passed, and by 20 (24%) in 14 with one, which missed. Its 16 rates of abstraction are off threefold on average, which passed. Its 12 other rates are off twentyfold, and their changes between like cases by 106%, which missed. The worst are its only two of transition metals: Ti(NMe2)4 with NH3 is ten million times too slow, for no known reason, and Fe(CO)4 with H2, which changes spin, 20,000 times too fast. Its 20 activation energies are off by 7 kJ/mol (42%), which missed. In that order CCSD(T), which lacks that Ti case, is off by 6%, 16%, elevenfold, eightfold and 21%. Four more cases have no calculated rate. Nearly all the rates are of silanes and germanes, and none is of Mo, W, Ru, Rh or Ir, nor of an exchange between centres, a silylation, an addition to an oxo or a transfer of O.", "In 47 random cases with a rate, most of them small, a separate search from other random starts gave one over ten times higher in 1 (2%), by 300,000 times, and over ten times lower in 2.", "DFT refines only the potential's lowest saddle for a stage, unless that fails. "], "molecules": {"NbH3Cp2": {"spin": "singlet", "reacting_bonds": ["Nb–C 2.37 Å, order 0.43; summed over that group's 5 donor atoms, 2.02"], "charges_e": ["Nb +0.41"], "dipole_D": 2.47, "symmetry_number": 2}, "Al(CH3)3": {"spin": "singlet", "reacting_bonds": ["Al–C 1.96 Å, order 1.05"], "dipole_D": 0.01, "symmetry_number": 6}, "NbH3(CH3)Cp": {"spin": "singlet", "reacting_bonds": ["Nb–C 2.16 Å, order 0.96"], "charges_e": ["Nb +0.57"], "dipole_D": 2.93, "symmetry_number": 1}, "Al(CH3)2Cp": {"spin": "singlet", "reacting_bonds": ["Al–C 2.26 Å, order 0.42; summed over that group's 5 donor atoms, 1.88"], "charges_e": ["Al +0.50"], "dipole_D": 0.93, "symmetry_number": 1}}, "reaction_enthalpy_at_298_K_kJ_mol": {"ωB97M-V": 214.1, "PW6B95-D3(BJ)": 215.4, "PBE0-D3(BJ)": 215.8, "r²SCAN-D4": 205.2, "range": "10.6 kJ/mol, 5% of their mean size", "signs": "agree"}, "of_which_zero_point_kJ_mol": -10.9, "reaction_entropy_at_298_K_J_mol_K": 45.2, "ωB97M-V_reaction_free_energy_at_1_bar_kJ_mol": {"100 °C": 197.3, "200 °C": 192.8, "300 °C": 188.1, "400 °C": 183.4}, "paths": [{"whole_spin": "singlet", "tries": 160, "path": "The lowest found. A lower one may exist.", "stages": [{"imaginary_mode_cm-1": "115i", "enthalpy_over_the_free_reactants_at_298_K_kJ_mol": {"ωB97M-V": 148.4, "PW6B95-D3(BJ)": 135.4, "PBE0-D3(BJ)": 138.8, "r²SCAN-D4": 134.4, "range": "14.0 kJ/mol, 10% of their mean size", "signs": "agree"}, "of_which_zero_point_kJ_mol": 8.4, "entropy_at_298_K_J_mol_K": -192.6, "parting": ["Nb–C 2.43 Å, order 0.38; summed over that group's 5 donor atoms, 1.05", "Al–C 1.98 Å, order 0.94"], "forming": ["Nb–C 2.95 Å, order 0.19", "Al–C 2.35 Å, order 0.31; summed over that group's 5 donor atoms, 0.43"], "charge_on_the_first_reactants_atoms_e": 0.21, "structure_Å": "Nb 0.00 0.00 0.00; C 1.52 1.43 1.09; H 2.59 1.25 1.07; C 0.79 2.24 0.16; H 1.21 2.77 -0.69; C -0.56 2.24 0.58; H -1.38 2.75 0.08; C -0.68 1.44 1.74; H -1.59 1.24 2.29; C 0.61 0.96 2.08; H 0.87 0.36 2.95; C -0.59 -2.05 -2.09; H 0.10 -2.07 -2.94; C -1.98 -1.81 -2.17; H -2.55 -1.61 -3.07; C -2.49 -1.81 -0.84; H -3.55 -1.84 -0.56; C -1.42 -2.10 0.06; H -1.53 -2.35 1.11; C -0.26 -2.30 -0.74; H 0.71 -2.66 -0.38; H 1.61 -0.53 0.00; H 0.57 -1.05 1.22; H 1.06 0.38 -1.30; Al -3.20 0.40 -1.18; C -1.65 1.25 -2.09; H -1.83 0.93 -3.13; H -1.77 2.35 -2.07; H -0.57 1.07 -1.97; C -4.71 0.13 -2.41; H -5.39 -0.67 -2.07; H -4.41 -0.10 -3.45; H -5.31 1.05 -2.45; C -3.78 0.86 0.66; H -3.57 1.90 0.95; H -4.88 0.74 0.70; H -3.37 0.21 1.44"}, {"no_saddle_in_DFT": "On the potential the free products can fall together into an intermediate with both the old and the new bonds with no barrier. ωB97X-D3(BJ) single points at 17 places on that approach, from +12 to -91 kJ/mol over those molecules in their lowest spins, rise by 8 kJ/mol, so there may be a barrier of up to about that, but a search from their top found no saddle of this reaction."}], "lowest_complexes_found": [{"what": "the reactants' complex", "enthalpy_over_the_free_reactants_at_298_K_kJ_mol": {"ωB97M-V": -68.2, "PW6B95-D3(BJ)": -74.8, "PBE0-D3(BJ)": -72.2, "r²SCAN-D4": -68.3, "range": "6.6 kJ/mol, 9% of their mean size", "signs": "agree"}, "entropy_at_298_K_J_mol_K": -174.4, "parting": ["Nb–C 2.37 Å, order 0.46; summed over that group's 5 donor atoms, 2.17", "Al–C 1.98 Å, order 1.05"], "forming": ["Nb–C 4.00 Å, order 0.00", "Al–C 3.33 Å, order 0.00"], "other_bonds_between_the_two": ["Nb–Al 3.42 Å, order 0.23", "H–Al 1.80 Å, order 0.23"], "charge_on_the_first_reactants_atoms_e": 0.3}, {"what": "an intermediate with both the old and the new bonds", "enthalpy_over_the_free_reactants_at_298_K_kJ_mol": {"ωB97M-V": 116.4, "PW6B95-D3(BJ)": 101.6, "PBE0-D3(BJ)": 104.0, "r²SCAN-D4": 101.4, "range": "15.0 kJ/mol, 14% of their mean size", "signs": "agree"}, "entropy_at_298_K_J_mol_K": -186.2, "parting": ["Nb–C 2.72 Å, order 0.34; summed over that group's 5 donor atoms, 0.56", "Al–C 2.00 Å, order 0.75"], "forming": ["Nb–C 2.48 Å, order 0.45", "Al–C 2.08 Å, order 0.62; summed over that group's 5 donor atoms, 0.87"], "other_bonds_between_the_two": ["Nb–Al 2.86 Å, order 0.19", "Nb–C 2.65 Å, order 0.34", "Nb–H 2.25 Å, order 0.12"], "charge_on_the_first_reactants_atoms_e": 0.08}]}], "rates": {"°C": [100, 200, 300, 400], "log10_rate_constant_cm3_per_molecule_and_s": {"ωB97M-V": [-37.5, -32.6, -29.5, -27.3], "PW6B95-D3(BJ)": [-37.4, -31.4, -28.3, -26.3], "PBE0-D3(BJ)": [-37.5, -31.6, -28.6, -26.6], "r²SCAN-D4": [-36.0, -31.1, -28.2, -26.2], "range": [1.5, 1.5, 1.3, 1.1]}, "ωB97M-V_log10_chance_per_collision": [-28.0, -23.1, -20.1, -17.9], "ωB97M-V_limited_at_300_°C_by": "a saddle", "ωB97M-V_tunnelling_factor_at_the_highest_saddle": [1.0, 1.0, 1.0, 1.0]}, "doubts": ["Some of these results are doubtful; see the notes after them."], "notes_on_the_results": {"doubts": ["A stage of the singlet path has no saddle in DFT, and its rate takes that stage to be no bottleneck."]}, "run_times": ["search over shapes, conformers and spins, with the learned potential OrbMol-v2, 4 runs (13 to 24 atoms): 26 to 170 s each on 4 vCPUs (AMD EPYC).", "ωB97X-D3(BJ) relaxations and vibrations, and single points in four functionals, in PySCF, 3 runs (18 to 24 atoms): 802 to 2,038 s each on 8 vCPUs (AMD EPYC, Intel Xeon).", "ωB97X-D3(BJ) relaxations and vibrations, and single points in four functionals, in PySCF (13 atoms): 320 s on 4 vCPUs (AMD EPYC).", "search for a reaction's path, with the learned potential OrbMol-v2, 2 runs (37 atoms): 2,397 to 3,014 s each on 16 vCPUs (AMD EPYC).", "ωB97X-D3(BJ) saddle search and vibrations, and single points in four functionals, in PySCF (37 atoms): 5,355 s on 16 vCPUs (AMD EPYC).", "ωB97X-D3(BJ) single points along a path, and a saddle search from its top, in PySCF (37 atoms): 21,193 s on 16 vCPUs (Intel Xeon).", "ωB97X-D3(BJ) relaxation of a complex, its vibrations, and single points in four functionals, in PySCF, 2 runs (37 atoms): 7,962 to 9,339 s each on 16 vCPUs (AMD EPYC)."]}